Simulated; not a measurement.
{"formula": "GdHAt2", "space_group": "P6_3/mmc", "property": "altermagnetism and spin splitting", "method": {"name": "r²SCAN+rVV10", "program": "dft", "known_error": "Its classing of a given order agreed with a second analysis for all 137 antiferromagnets in our tests, so it is as sure as the calculated order and structure."}, "notes": ["The values leave out spin–orbit coupling.", "The remaining notes are on the crystal's structure and ground state.", "Nearly all the compounds of At from which the hull is built are copies of like elements' compounds, so a missing competing phase is likelier than usual.", "Spin–orbit coupling, left out unless a result names it, is strong in At. In our r²SCAN tests it raised four astatides' formation energies by 0.2 eV per At atom, lowered KAtF₄'s by as much, and narrowed the astatides' gaps by up to 0.9 eV.", "The gap in r²SCAN+rVV10 is typically 20 to 30% too narrow, by our tests.", "With spin–orbit coupling a gap in r²SCAN+rVV10 is usually too narrow, so it needn't be nearer the real one than the gap without.", "r²SCAN+rVV10 can choose the wrong magnetic order, or give one to a crystal that really has none."], "caution": "The crystal's structure or ground state is in some doubt; see the notes after the results.", "values": {"is_altermagnet": false, "largest_spin_moment_within_a_sphere_μB": 6.91}, "structure": {"cell": {"a": 4.085, "c": 15.925}, "sites": [["Gd", "2b", 0, 0, 0.25], ["H", "2c", "1/3", "2/3", 0.25], ["At", "4f", "1/3", "2/3", 0.6109]], "relaxed_in": "r²SCAN+rVV10", "starting_structure": "a guess, made by putting other elements into another crystal's structure, with its cell estimated from like compounds, by learned potentials and a fit to DFT's volumes"}, "ground_state": {"method": "r²SCAN+rVV10", "program": "dft", "energy_above_hull_meV_per_atom": 0, "magnetic_order": "antiferromagnetic"}, "notes_on_the_results": {"notes": ["In the calculated order, spins are opposed in 2/3 of the Gd–Gd pairs at 4.08 Å. The real crystal's pattern can be another.", "It isn't an altermagnet, since a translation takes one spin's atoms to the other's, which makes the two spins' bands the same at every k-point. None of the orders that were searched is one.", "The remaining notes are on the crystal's structure and ground state.", "The ground state's band edges weren't searched for again with spin–orbit coupling, so its gap with that may be too wide."]}}